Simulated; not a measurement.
{"material": "Pm-3m YPt₃(110) on P-4m2 AlGaAs₂(100) [zincblende (110)]", "family": "metals on semiconductors and insulators", "design": {"substrate": "AlGaAs2", "film": "YPt3", "fit": 1}, "method": "One abrupt interface between two stoichiometric slabs in vacuum, at 0 K, with the film strained to the substrate. Indices are on the axes of each space group's standard setting. Each crystal was relaxed beforehand in r²SCAN+rVV10 in VASP. The learned potential PET-MAD ranked its faces and endings, and with D3 chose the arrangement, and but for magnetic metals and some other magnets set the film's thinning and inner displacements and each slab's far face, which DFT holds as they are. r²SCAN+rVV10 in our DFT code (PAW, 480 eV, dipole correction) relaxed up to 6 Å on each side of the interface, and the same atoms of each slab alone, for up to three pairs of endings. The values are those of the pair with the highest work of separation less the cost of its two cuts, which is the potential's less what the bare slabs gain in DFT. Band edges are those of the unstrained bulk crystals in HSE06, plus any spin–orbit shift from r²SCAN in VASP, lined up by the atoms' potentials in each slab's middle, and followed to the interface along any field there.", "check_against_measurements": {"summary": "The barriers were compared with published measurements on 249 pairs, whatever face was measured and with a pair's two barriers related by its measured gap, and were 0.45 eV off for electrons and 0.53 for holes (root mean square), with the largest misses on wide gaps. Their differences between two substrates under one metal beat predicting none, though for electrons only narrowly without the gaps of over 5 eV, but those between two metals on one substrate didn't: they were 0.44 eV off against 0.38, though 70% of those measured at 0.2 eV or more had the right sign. The works were compared with those of 62 pairs, mostly from liquid drops on ceramics or glass and then raised by 28% (the median by which the solid metals' calculated surface energies exceed their liquids' measured surface tensions), and were 0.76 J/m² too high on average, most of all on nitrides, SiC and diamond, and their differences were worse than predicting none (1.04 against 0.54 J/m²). The dipole is unchecked. Where two metals' barriers were calculated to differ by 0.65 eV or more, the measured difference was typically a third of that, so a ranking of metals is the calculation's, and may not hold in real contacts. The 25 electron barriers that were calculated at 0.6 eV or less, with 1.5 eV or more for holes, were 0.5 eV too low on average. About a fifth of the library was added after this comparison: most of its magnets, ordered alloys and semimetals, every crystal of over 24 atoms, and those with Pr, Nd or a noble gas. Eleven electron barriers with those metals, seven of them Cr's, were then 0.77 eV off, or 0.43 without Cr on BN, which was 2.2 eV too low. Three more were stopped unfinished.", "properties": {"electron barrier": {"bar": "missed, with an error in a change of substrate of 0.63 eV, against a bar of 0.40 and 1.31 for predicting no change", "least_change_taken_as_resolved": "0.65 eV"}, "hole barrier": {"bar": "missed, with an error in a change of substrate of 0.80 eV, against a bar of 0.40 and 1.71 for predicting no change", "least_change_taken_as_resolved": "0.8 eV"}}, "failed": {"a barrier's change between two metals on one substrate": "an error of 0.44 eV, against a bar of 0.40 and 0.38 for predicting no change", "work of separation": "an error in a change of 1.04 J/m², against a bar of 0.45 and 0.54 for predicting no change"}}, "known_limit": "Against measurements of liquid metals on crystals with a gap, this method's works of separation did worse than predicting no change. They are those of ideal, clean faces, and can be many times the measured ones, above all on diamond, SiC and nitrides.", "warnings": ["Under this face, AlGaAs₂'s ordered cell has planes with unlike shares of Ga and Al, where a random alloy's are alike. So its bare levels and the values belong to this ordering and ending, and needn't be the alloy's.", "AlGaAs₂ is a small ordered cell, which stands for a crystal whose mixed atoms are usually disordered. Its gap and band edges may differ from a random one's by a few tenths of an eV.", "Nothing tests how far the two crystals would react in time, or whether this interface could be grown. Other faces, endings or oxygen contents can give very different values."], "caution": "Some of these results are doubtful; see the notes after them.", "substrate": {"formula": "AlGaAs2", "space_group": "P-4m2", "lattice_lengths_A": [3.996, 3.996, 5.672], "face": "(100)", "cells_in_the_ending": 1, "outer_planes_before_relaxing": "AlAs, GaAs at 2.0 Å", "on_the_relaxed_bare_face": "each element's outermost atom lies at a depth of 0.0 Å for As, 0.7 Å for Al and 2.2 Å for Ga", "hse06_gap_eV": 1.75, "r2scan_rvv10_gap_without_spin_orbit_coupling_eV": 1.46, "spin_orbit_coupling_included": true, "bare_ionisation_energy_eV": 5.41, "bare_electron_affinity_eV": 3.66}, "film": {"formula": "YPt3", "space_group": "Pm-3m", "lattice_lengths_A": [4.088, 4.088, 4.088], "face": "(110)", "cells_in_the_ending": 1, "outer_planes_before_relaxing": "Pt₂, YPt at 1.4 Å, Pt₂ at 2.9 Å", "on_the_relaxed_bare_face": "each element's outermost atom lies at a depth of 0.0 Å for Pt and 1.3 Å for Y", "note": "The lattice lengths are the unstrained crystal's, and the bare levels the strained film's.", "bare_work_function_eV": 5.03}, "fit": "1 cell of YPt₃(110) on 1 of AlGaAs₂(100), with [001] along [010], in 22.7 Å² and 40 atoms; the film is strained by −1.9% and −2.3% in the plane and +2.2% along its normal", "values": {"electron_barrier_eV": 0.94, "hole_barrier_eV": 0.81, "work_of_separation_J_per_m2": 3.2, "shortest_distance_across_A": 2.35, "interface_dipole_eV": 0.43}, "standard_errors": {}, "definitions": {"electron_barrier_eV": "The substrate's conduction edge less the Fermi level.", "hole_barrier_eV": "The Fermi level less the substrate's valence edge.", "work_of_separation_J_per_m2": "The energy to part the interface into two relaxed slabs, with the film still strained.", "shortest_distance_across_A": "The shortest distance between an atom of the substrate and one of the film.", "interface_dipole_eV": "How far joining raises the film's levels against the substrate's, from where a common vacuum level puts them."}, "search": ["the learned potential PET-MAD, with D3's dispersion, relaxed 64 placings of 6 pairs of endings, and has a work of separation of 3.33 J/m² for this one", "AlGaAs₂ ends, before relaxing and in one cell of its face, in AlAs, GaAs at 2.0 Å", "YPt₃ ends, before relaxing and in one cell of its face, in Pt₂, YPt at 1.4 Å, Pt₂ at 2.9 Å", "AlGaAs₂'s indices are on its ordered cell's axes, and its (100) is the (110) face of its parent zincblende"], "other_endings": ["in the same DFT with AlGaAs₂ ending in GaAs, AlAs at 2.0 Å, which ranks 0.40 J/m² behind: electron barrier 0.97 eV, hole barrier 0.78 eV, dipole +0.30 eV and work of separation 2.80 J/m², with a bare ionisation energy of 5.51 eV for AlGaAs₂ and Pt–As nearest across (its joined cell's furthest atom, of Ga, moved 1.29 Å; less sure, for a rearranged joined cell and the start of a reaction or of mixing)", "in the same DFT with YPt₃ ending in Pt, YPt at 1.4 Å, Pt₂ at 2.9 Å (the cut goes through a plane of Pt₂, and leaves it partly filled, with Pt), which ranks 0.64 J/m² behind: electron barrier 1.41 eV, hole barrier 0.34 eV, dipole −0.87 eV and work of separation 2.57 J/m², with a bare work function of 4.20 eV for YPt₃ and Pt–Al nearest across (its joined cell's furthest atom, of Al, moved 0.37 Å)"], "bonding": "shortest distance across 2.35 Å (Pt–As, the film's atom first); contacts within 1.17 times their covalent radii and 0.7 Å of both atoms' shortest: Pt–As 8.8 per nm² at 2.35–2.36 Å, Pt–Al 22.1 per nm² at 2.55–2.62 Å", "structure": {"cell_A": [[3.996, 0.0, 0.0], [0.0, 5.672, 0.0], [0.0, 0.0, 48.0]], "symbols": "Ga As Al As Ga As Al As Ga As Al As Ga As Al As Ga As Al As Ga As Al As Y Pt Pt Pt Y Pt Pt Pt Y Pt Pt Pt Y Pt Pt Pt", "substrate_atoms": 24, "positions_from_the_learned_potential_A": [[3.99, 5.25, 7.6], [1.99, 4.08, 6.91], [2.0, 2.85, 9.04], [3.99, 1.43, 9.16], [0.0, 5.65, 11.16], [2.0, 4.22, 11.12], [2.0, 2.84, 13.14], [0.0, 1.42, 13.14], [0.0, 0.0, 15.14], [2.0, 4.25, 15.14], [2.0, 2.84, 17.13], [0.0, 1.42, 17.13], [0.0, 0.0, 19.13], [2.0, 4.25, 19.13], [2.0, 2.84, 21.13], [0.0, 1.42, 21.13], [0.0, 0.0, 23.13], [2.0, 4.25, 23.13], [2.01, 2.84, 25.14], [0.0, 1.45, 25.08], [3.98, 5.66, 27.01], [2.0, 4.22, 27.16], [1.99, 3.84, 29.63], [0.84, 1.13, 29.01], [1.97, 3.93, 41.09], [1.98, 1.09, 40.84], [3.97, 2.53, 39.67], [3.97, 5.31, 39.67], [1.98, 1.09, 38.06], [1.98, 3.93, 38.16], [3.98, 5.33, 36.61], [3.97, 2.51, 36.61], [1.98, 3.92, 35.15], [1.97, 1.09, 35.12], [3.98, 2.5, 33.65], [3.98, 5.35, 33.66], [1.98, 1.08, 32.14], [2.0, 3.92, 32.2], [3.99, 5.27, 30.66], [3.94, 2.61, 30.66]], "relaxed_positions_A": [[3.99, 5.25, 7.6], [1.99, 4.08, 6.91], [2.0, 2.85, 9.04], [3.99, 1.43, 9.16], [0.0, 5.65, 11.16], [2.0, 4.22, 11.12], [2.0, 2.84, 13.14], [0.0, 1.42, 13.14], [0.0, 0.0, 15.14], [2.0, 4.25, 15.14], [2.0, 2.84, 17.13], [0.0, 1.42, 17.13], [0.0, 0.0, 19.13], [2.0, 4.25, 19.13], [2.0, 2.84, 21.13], [0.0, 1.42, 21.13], [0.0, 0.0, 23.13], [2.0, 4.25, 23.13], [1.99, 2.86, 25.18], [-0.01, 1.46, 25.08], [3.92, 5.61, 26.95], [1.95, 4.21, 27.25], [2.09, 3.97, 29.82], [0.4, 1.19, 29.04], [2.09, 3.99, 41.25], [2.1, 1.15, 41.01], [4.09, 2.6, 39.83], [4.09, 5.38, 39.83], [2.1, 1.16, 38.22], [2.1, 3.99, 38.33], [4.1, 5.4, 36.78], [4.1, 2.58, 36.78], [2.1, 3.99, 35.34], [2.1, 1.15, 35.26], [4.1, 2.57, 33.81], [4.11, 5.42, 33.82], [2.09, 1.16, 32.33], [2.11, 4.0, 32.41], [4.1, 5.33, 30.81], [4.06, 2.69, 30.82]], "largest_force_eV_per_A": 0.192}, "notes_on_the_results": {"warnings": ["The joined cell has rearranged, moving an atom of Al in AlGaAs₂ by 1.3 Å, and another search could end elsewhere.", "The crystals have begun to react or mix, and the values include that. These atoms have lost at least half of their shortest bonds to their own crystal, and are bonded to the other: 1 Al of AlGaAs₂ (from As to Pt) and 1 As of AlGaAs₂ (from Al to Pt)."]}, "run_times": ["structure search with the learned potential PET-MAD and D3 (40 atoms): 129 s on 16 vCPUs (AMD EPYC).", "r²SCAN+rVV10 potentials and edges of a bulk crystal in our DFT code (4 atoms): 7 s on 16 vCPUs (Intel Xeon).", "HSE06 band edges of a bulk crystal in our DFT code (4 atoms): 9 s on 16 vCPUs (AMD EPYC).", "r²SCAN+rVV10 relaxation of a slab in our DFT code, 7 runs (16 to 40 atoms): 32 to 317 s each on 16 vCPUs (Intel Xeon).", "r²SCAN+rVV10 single point of a slab in our DFT code, 7 runs (16 to 40 atoms): 21 to 132 s each on 16 vCPUs (Intel Xeon)."]}